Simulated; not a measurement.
{"formula": "SrInAsO", "space_group": "P6_3mc", "property": "lattice thermal conductivity", "of": {"temperature_K": 600}, "method": {"name": "the phonons' Boltzmann equation with three-phonon, four-phonon and isotope scattering, and wave-like tunnelling between branches, on forces from r²SCAN", "program": "The DFT code, phono3py 4.13 and FourPhonon 1.3, with our own scripts for the force constants", "known_error": "In our test of r²SCAN near 300 K on 44 crystals that are bonded in three dimensions, it lay typically 13% above single crystals' measured values and 50% above polycrystals', and one in ten was off by a factor of 2."}, "notes": ["The crystal is taken as perfectly ordered, and any mixing of its elements on one kind of site, as in a solid solution, would usually lower the conductivity, and greatly if their masses differ widely.", "The conductivity is a mean over directions, for the perfect lattice as it is at 0 K, whether or not that survives to this temperature.", "The force constants were fitted to the forces in 108 randomly displaced supercells, with Born charges found by perturbation theory with r²SCAN.", "The strongest bonds set the cubic forces' share, which says little of a loosely held atom.", "The carriers' medians are weighted by the heat that each mode carries, and that of the free path needn't be the product of the other two. These medians follow whichever modes still carry the heat, so more scattering can raise them.", "Branches are counted from the lowest at each wavevector.", "The phonons' mesh has 1,445 wavevectors, and a listed mode's share of the heat is that of all its equivalent wavevectors together. The modes nearest Γ also stand for the longer waves that the mesh misses, so their shares, and those of the lowest frequencies, depend on the mesh. The four-phonon rates are sampled at random, so the lifetime and share of a mode that is scattered mostly that way can be far off.", "Tunnelling between branches is in the conductivity, and is left out of the shares of the heat and of the medians.", "Wavevectors q are in the reciprocal axes of the conventional cell.", "The remaining notes are on the crystal's structure and ground state.", "The gap of an oxide of Zn, Cd, In or tetravalent Sn in r²SCAN is often half the real one."], "caution": "Some of these results are doubtful; see the notes after them.", "values": {"conductivity_W_per_m_K": 2.4, "conductivity_by_axis_W_per_m_K": {"a": 2.7, "b": 2.7, "c": 1.7}, "isotopically_pure_conductivity_W_per_m_K": 2.4, "conductivity_in_100_nm_grains_W_per_m_K": 1.8, "conductivity_by_axis_within_one_100_nm_grain_W_per_m_K": {"a": 2.1, "b": 2.1, "c": 1.2}, "frequency_below_which_heat_is_carried_in_100_nm_grains_cm-1": {"50%": 62, "90%": 132}, "percent_of_heat_by_the_lowest_three_branches_in_100_nm_grains": 49, "lattice_thermal_diffusivity_mm2_per_s": 1.4, "isochoric_heat_capacity_MJ_per_m3_K": 1.74, "heat_carriers": {"median_free_path_nm": 12, "median_speed_km_per_s": 2.1, "median_lifetime_ps": 5.6, "percent_of_heat_capacity_that_carries_half_the_heat": 2.1}, "frequency_below_which_heat_is_carried_cm-1": {"50%": 52, "90%": 124}, "percent_of_heat_by_frequency_cm-1": {"0 to 25": 23, "25 to 50": 25, "50 to 75": 21, "75 to 100": 11, "100 to 125": 9, "125 to 150": 4, "150 to 175": 0, "175 to 200": 0, "200 to 225": 0, "over 225": 5}, "percent_of_heat_by_branch": {"1": 17, "2": 20, "3": 20, "4": 6, "5": 8, "6": 4, "7 to 24": 24}, "modes_that_carry_the_most_heat": [{"branch": 3, "at": "q = (1/17, 0, 0)", "equivalent_wavevectors": 6, "frequency_cm-1": 25, "speed_km_per_s": 4.5, "lifetime_ps": 42, "percent_of_heat": 6.2}, {"branch": 1, "at": "q = (1/17, 0, 1/5)", "equivalent_wavevectors": 12, "frequency_cm-1": 17, "speed_km_per_s": 2.2, "lifetime_ps": 66, "percent_of_heat": 4.3}, {"branch": 2, "at": "q = (1/17, 0, 0)", "equivalent_wavevectors": 6, "frequency_cm-1": 14, "speed_km_per_s": 2.5, "lifetime_ps": 98, "percent_of_heat": 4.2}, {"branch": 3, "at": "q = (1/17, 0, 1/5)", "equivalent_wavevectors": 12, "frequency_cm-1": 32, "speed_km_per_s": 4.3, "lifetime_ps": 12, "percent_of_heat": 2.8}, {"branch": 3, "at": "q = (0, 0, 1/5)", "equivalent_wavevectors": 2, "frequency_cm-1": 21, "speed_km_per_s": 3.8, "lifetime_ps": 52, "percent_of_heat": 2.0}, {"branch": 2, "at": "q = (1/17, 0, 1/5)", "equivalent_wavevectors": 12, "frequency_cm-1": 19, "speed_km_per_s": 2.4, "lifetime_ps": 26, "percent_of_heat": 1.8}, {"branch": 1, "at": "q = (1/17, 0, 0)", "equivalent_wavevectors": 6, "frequency_cm-1": 13, "speed_km_per_s": 2.4, "lifetime_ps": 31, "percent_of_heat": 1.3}, {"branch": 3, "at": "q = (1/17, 1/17, 0)", "equivalent_wavevectors": 6, "frequency_cm-1": 42, "speed_km_per_s": 4.2, "lifetime_ps": 13, "percent_of_heat": 1.2}], "heat_capacity_weighted_anharmonic_linewidth_percent_of_frequency": 3.8, "cubic_forces_at_classical_thermal_displacements_percent_of_harmonic": 29, "four_phonon_percent_of_heat_carrying_phonons_scattering": 18, "tunnelling_percent_of_conductivity": 4}, "structure": {"cell": {"a": 4.184, "c": 12.24}, "sites": [["Sr", "2b", "1/3", "2/3", 0], ["In", "2a", 0, 0, 0.224], ["As", "2b", "1/3", "2/3", 0.3059], ["O", "2a", 0, 0, 0.0539]], "relaxed_in": "r²SCAN", "starting_structure": "a guess, made by putting other elements into another crystal's structure, and relaxing or resizing it with learned potentials"}, "ground_state": {"method": "r²SCAN", "program": "dft", "energy_above_hull_meV_per_atom": 1, "magnetic_order": "none"}, "notes_on_the_results": {"notes": ["The conductivity would be 26% higher without four-phonon scattering, and 3% lower in the relaxation-time approximation.", "Our own correction for the longest sound waves, which phono3py's mesh samples poorly, gives 9% of the conductivity.", "The grains' walls are taken to scatter every phonon. The conductivity in grains includes 0.10 W/(m K) of tunnelling, which was calculated again with the walls' scattering added to the modes' widths. The values by axis within one grain include tunnelling.", "Tunnelling isn't calculated again for the mean values without four-phonon scattering and with one isotope of each element, but is held at 0.10 W/(m K).", "By the fitted force constants, the lowest optical mode at Γ is 48 cm⁻¹, moving the atoms mostly perpendicular to c, with 53% of its kinetic energy on In, 30% on As and 14% on Sr; and the lowest mode of the waves that double the cell, at A, is 30 cm⁻¹, moving the atoms mostly perpendicular to c, with 42% of its kinetic energy on In, 27% on Sr and 26% on As. Under 40 cm⁻¹ the fit can be off by tens of cm⁻¹, and can hide a weak instability. A mode can be low because its atoms are heavy, so these shares needn't show which atom is held most loosely.", "A separate calculation of its harmonic spectrum, by frozen waves, found no imaginary mode at its own wavevectors."]}, "run_times": {"this_property": ["Drawing of randomly displaced supercells: 1 s on 4 vCPUs (AMD EPYC).", "r²SCAN single point, 86 runs: from 9 s (40 atoms, 8 k-points) to 33 s (40 atoms, 24 k-points) on 16 vCPUs, summing to 18 min.", "r²SCAN single point, 26 runs: from 20 s (24 atoms, 16 k-points) to 25 s (24 atoms, 18 k-points) on 4 vCPUs (AMD EPYC), summing to 10 min.", "r²SCAN DFPT permittivity and Born charges with their ground state (8 atoms, 192 k-points, 845-point k-mesh for the density and further k-points of its own for the field's response): 63 s on 16 vCPUs (AMD EPYC).", "phono3py and FourPhonon, phonon Boltzmann transport with three-phonon scattering and randomly sampled four-phonon processes, after a fit of force constants to given forces (8 atoms, 1,445 three-phonon q-points): 4.5 min on 16 vCPUs (AMD EPYC).", "Together these used 6.9 vCPU-hours."]}}